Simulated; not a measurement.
{"formula": "Fr3MnH6", "space_group": "Fm-3m", "property": "plasma frequency and Fermi velocity", "method": {"name": "r²SCAN", "program": "The DFT code and BoltzTraP2 26.3.1", "known_error": "In our tests on 28 metals, its plasma frequencies missed the measured ones by 13% in the median and were mostly too high, most of all in the magnets Fe and FeSn, at 1.7 and 2.6 times the measured."}, "notes": ["BoltzTraP2 interpolated the bands from 249 irreducible k-points. The sums over the Fermi surface are at 300 K, without spin–orbit coupling. The plasma frequency is Drude's, unscreened. All electrons are taken to have one mean free path λ, which isn't calculated. Correlations that make electrons heavier are left out.", "These are the figures of the magnetic order that is given, and can change much with that order.", "The remaining notes are on the crystal's structure and ground state.", "Nearly all the compounds of Fr from which the hull is built are copies of like elements' compounds, so a missing competing phase is likelier than usual.", "r²SCAN can give a metal moments that are too large, or that the real one lacks, and can choose the wrong order."], "values": {"plasma_frequency_eV": 1.86, "rms_fermi_velocity_1e5_m_per_s": 3.68, "resistivity_times_mean_free_path_1e-16_ohm_m2": 54.4, "spin_polarisation_of_current_percent": 99}, "structure": {"cell": {"a": 9.469}, "sites": [["Fr", "4a", 0, 0, 0], ["Fr", "8c", 0.25, 0.25, 0.25], ["Mn", "4b", 0.5, 0.5, 0.5], ["H", "24e", 0.3139, 0, 0]], "relaxed_in": "r²SCAN", "starting_structure": "a guess, made by putting other elements into another crystal's structure, with its cell estimated from like compounds, by learned potentials and a fit to DFT's volumes"}, "ground_state": {"method": "r²SCAN", "program": "dft", "energy_above_hull_meV_per_atom": 46, "magnetic_order": "ferromagnetic"}, "notes_on_the_results": {"notes": ["The mean plasma frequency is 1.85 eV for the majority spin and 0.15 eV for the minority spin, which add in squares. In these sums the two spins have 0.20 and 0.01 states per eV and atom, with root-mean-square velocities of 3.73 and 1.67 × 10⁵ m/s. With one relaxation time, the current's spin polarisation is 99%, in favour of the majority spin."]}, "run_times": {"this_property": ["r²SCAN single point with band energies (10 atoms, 432 k-points, bands at 20 k-points, spin-polarised): 64 s on 4 vCPUs (Intel Xeon).", "r²SCAN single point with band energies, 6 runs (10 atoms, 432 k-points, spin-polarised): from 11 s (bands at 45 k-points) to 32 s (bands at 320 k-points) on 16 vCPUs, summing to 1.8 min.", "BoltzTraP2, band interpolation and Boltzmann transport, 4 runs (10 atoms, 3 bands): from 2 s (104 irreducible k-points) to 3 s (249 irreducible k-points) on 4 vCPUs (AMD EPYC), summing to 11 s.", "Together these used 34 vCPU-minutes."]}}